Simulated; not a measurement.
{"property": "local vibrational modes of a defect", "host": "polar orthorhombic HfO₂", "formula": "HfO2", "defect": "C on a site of O paired with Ti on a site of Hf", "symbol": "C_O–Ti_Hf", "charge": "+2", "space_group_of_the_host": "Pca2_1", "series": ["Local modes of C on a site of O paired with another defect, in polar orthorhombic HfO₂", "Local modes of C_O–Ti_Hf in polar orthorhombic HfO₂, by charge", "Local modes of C_O–Ti_Hf(+2) across hosts"], "method": "Every value is calculated by DFT, and not measured, in the plane-wave PAW program VASP 6.6.1, and is in the meta-GGA r²SCAN unless it's under another method's name. The cell has 96 sites, on the lattice of r²SCAN in our DFT code, with one mean-value k-point, a cutoff of 500 eV and the PAW files C_GW_new, Hf_sv_GW, O_GW_new and Ti_sv_GW. Its charge has a uniform background, and its forces no correction for that. Each run began with a rough one in PBEsol, from neutral atoms, whose mismatch in charge can set off a BRMIX warning there. The form and spin that it starts from were the lowest at this charge in HSE06, in a search of many sites, shapes and spins in our DFT code, on an earlier build, in which this charge is stable for some Fermi levels. That leaves out states whose carrier spreads into the host's bands. Such a search misses a lower form in about 4% of cases. r²SCAN relaxed that start, and moved the light atom (C#1) by ±0.02 Å along three axes. The other force constants began as the perfect supercell's in r²SCAN, with guessed springs for new bonds. Those that a local mode needs were then calculated, by further moves along it, until at least 95% of it lay along calculated moves. That analysis is by our own code. To compare methods, the screened hybrid HSE06 and the GGAs PBEsol and RPBE were each set to relax the defect in that cell, and to move it there along the highest of those modes, up to three (only the highest of a degenerate set), allowing for a small change in their shape. All keep that one lattice. Each method's own would change its values. There is no dispersion term, spin–orbit coupling, temperature or zero-point expansion of the lattice.", "lab_check": "For modes of heavier atoms, r²SCAN passed a check against 45 measured lines in semiconductors, with none in an oxide. It found no mode for one. Its harmonic values of the rest were 2.0% off on average and 9% at worst, and its changes between defects in one host were 8% off, with the right sign in 269 of the 270 that were over 3%. HSE06 was about 2% off, and PBEsol and RPBE 3 to 4% too low. Over both H and heavier atoms, 45 isotope shifts were 4.6% off. Most of the measured lines were read in abstracts, reviews and tables, and no mode in a gap of the host's bands was among them.", "known_error": "In 95 defects in oxides, nitrides and other crystals with wide gaps, a cell of about twice this size changed local modes by 0.5% on average and 2.6% at most, but for one that relaxed otherwise. A 2×2×2 k-mesh changed those of about 120 defects by 0.2% on average and 3% at most. Harder PAW files at 950 eV changed 115 defects' modes by 0.5% on average and 7% at most. Moving every atom changed three defects' by at most 0.2%. A mode near a band's edge can count as local in one cell and not in another, and one can be missed if it's weakly localised, above all in a gap, or if it lies mostly on a displaced neighbour. Under 1,000 cm⁻¹ HSE06's values, which come from its forces, are now and then rough. ", "definitions": "A local mode here lies outside the perfect crystal's phonon bands (over 1% above their top, or in a gap and 2.5% clear of them), and has at least 30% of its kinetic energy on the light atoms and their neighbours. The defect's other atoms may have modes of their own, which are given apart, and only where they were calculated and lie over 2% above the bands. The point group is that of the atoms within about 3 Å of the defect, to 0.05 Å. Modes that it makes degenerate are given as one, at their mean, since the cell's shape and its k-points can split them, and can lower the point group too. Wavenumbers are harmonic unless they're called anharmonic, and are for each element's commonest isotope. Whether a mode shows in infrared absorption or Raman scattering isn't calculated. A light atom's force constants and own wavenumbers are with every other atom held, along its three principal axes, and aren't lines of a spectrum. Its quartiles are those of the wavenumbers among which its kinetic energy along that axis is shared once all atoms move. Inside the host's bands these are rough, since they rest mostly on the perfect crystal's force constants, and are no sharp lines. A small v is a vacancy.", "structure_in_r²SCAN": {"shape": "One C lies between the sites, with 2 O at 1.46 to 1.48 Å, 1 Ti at 1.97 Å and 1 Hf at 2.31 Å. One Ti lies 0.39 Å from a 7-fold site of Hf, with 6 O at 1.96 to 2.22 Å and 1 C at 1.97 Å. A 3-fold site of O is empty, 1.23 Å from the C and 2.39 Å from the Ti. Those two atoms are 1.97 Å apart.", "point_group": "C1", "atoms_Å": {"C#1": "0.000 0.000 0.000", "O#2": "-1.293 -0.220 -0.648", "O#3": "-0.340 0.237 1.420", "Ti#4": "-0.965 1.713 -0.123", "Hf#5": "1.781 -1.476 -0.044"}, "largest_force_left_eV/Å": 0.009}, "electrons_in_r²SCAN": {"net_spin_μB": 0, "least_gap_within_one_spin_at_the_k_point_eV": 2.42, "energies_of_other_net_spins_above_it_unrelaxed_eV": {"2 μB": 2.02}}, "top_of_the_host's_phonon_bands_in_r²SCAN": "786 cm⁻¹, from the force constants of a perfect cell of 144 sites. Those lack the long-range field of the longest longitudinal optical waves, which may lie higher, or in a gap. Without that field a gap among the optical bands can also close, and a mode in it then isn't listed.", "local_modes": [{"r²SCAN_wavenumber_cm⁻¹": 953, "degeneracy": 1, "lies": "21% above the host's phonon bands", "shares_of_its_kinetic_energy": {"C#1": 0.73, "O#2": 0.13, "O#3": 0.09, "Ti#4": 0.03}, "moves_for_a_longest_of_1": {"C#1": "0.90 -0.40 -0.19", "O#2": "-0.34 -0.09 -0.09", "O#3": "-0.16 -0.03 0.26", "Ti#4": "-0.03 0.09 -0.01"}, "changes_of_bonds_with_those_moves": {"C#1–O#2": 1.0, "C#1–O#3": 0.74, "C#1–Ti#4": 0.86, "C#1–Hf#5": -0.96}, "isotopes_in_r²SCAN": [{"change": "¹³C in place of ¹²C at C#1", "wavenumber_cm⁻¹": 926, "shift_cm⁻¹": -26.9}], "by_method_cm⁻¹": {"r²SCAN": 953, "HSE06": 997, "PBEsol": 953, "RPBE": 940}, "methods'_range_as_%_of_their_mean": 6.0}], "light_atoms_in_r²SCAN": [{"atom": "C#1", "neighbours_Å": {"O#2": 1.463, "O#3": 1.479, "Ti#4": 1.97, "Hf#5": 2.313}, "principal_axes": [{"axis": "-0.83 0.53 0.16", "force_constant_eV/Å²": 32.1, "own_wavenumber_cm⁻¹": 853, "quartiles_cm⁻¹": [760, 950, 950]}, {"axis": "0.48 0.84 -0.27", "force_constant_eV/Å²": 16.3, "own_wavenumber_cm⁻¹": 608, "quartiles_cm⁻¹": [360, 660, 740]}, {"axis": "0.27 0.15 0.95", "force_constant_eV/Å²": 15.8, "own_wavenumber_cm⁻¹": 599, "quartiles_cm⁻¹": [320, 660, 760]}]}], "bonds_by_method_Å": {"mean from C#1 to O#2 and O#3": {"r²SCAN": 1.471, "HSE06": 1.449, "PBEsol": 1.462, "RPBE": 1.479}}, "host_crystal": {"primitive_cell_Å": ["0.0000 5.0301 0.0000", "0.0000 0.0000 5.0588", "5.2461 0.0000 0.0000"], "supercell_matrices": {"96 sites": [[0, 0, 2], [1, 2, 0], [-2, 0, 1]]}}, "run_times": ["r²SCAN relaxation, force constants and local modes, in VASP, in the small cell (96 atoms): 5,034 s on 16 vCPUs (AMD EPYC).", "HSE06 relaxation and displacements, in VASP, in the small cell (96 atoms): 8,177 s on 32 vCPUs (AMD EPYC).", "PBEsol relaxation and displacements, in VASP, in the small cell (96 atoms): 1,835 s on 16 vCPUs (AMD EPYC).", "RPBE relaxation and displacements, in VASP, in the small cell (96 atoms): 980 s on 16 vCPUs (AMD EPYC).", "r²SCAN single point at another spin, in VASP, in the small cell (96 atoms): 861 s on 32 vCPUs (AMD EPYC)."]}